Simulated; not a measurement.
{"series": "Diffusion of H as an interstitial along grain boundaries of CoSi2 (fluorite)", "what_changes": "the boundary", "about": "These values are gathered from the members' own records, and the series may have further members that aren't given here. A pair of members is compared in the methods that have both. The methods disagree on it if two put it in opposite orders, each by more than any stated margin, and it's otherwise too close to tell if one is within that margin. Signs are counted likewise. A percentage is null where the mean size is within the margin. Agreement between methods doesn't show that they're right.", "quantities": [{"quantity": "migration barrier in the easiest direction, in eV", "methods_and_checks": ["r²SCAN forms and saddles in the DFT code, from a learned potential's search, with the other methods as single points on those structures, scaled to their own lattices. They're at 0 K, with one defect in a small periodic cell. Each migration barrier counts from the lowest state in its own cell, so a boundary that binds the mover can have a higher one than the crystal and still carry more. A migration barrier leaves out the cost of forming the defect. Antisites weren't sought beside a guest, while one of the host's own defects stands for any small group that was found with that atom less or more. Too few measurements could be compared to pass or fail our migration barriers in conducting compounds. The mean error of r²SCAN was 1.56 eV for 3 loosely measured activation energies of guests in films of TiN (205% of their size, with all of ours too high). Such measurements disagree widely, and a film may have open gaps between its grains. "], "members": [{"member": "Σ3 (112)[1-10] symmetric tilt boundary", "r²SCAN": 0.34, "PBEsol": 0.4, "RPBE": 0.36}, {"member": "Σ9 (221)[1-10] symmetric tilt boundary", "r²SCAN": 0.65, "PBEsol": 0.67, "RPBE": 0.59}, {"member": "Σ11 (113)[1-10] symmetric tilt boundary", "r²SCAN": 0.73, "PBEsol": 0.74, "RPBE": 0.69}, {"member": "Σ5 (310)[001] symmetric tilt boundary", "r²SCAN": 0.89, "PBEsol": 0.79, "RPBE": 0.74}], "agreement": {"margin": 0.05, "all methods": {"on_each_member's_sign": {"agree": 4, "disagree": 0}, "on_each_pair's_order": {"agree": 5, "disagree": 0, "too_close_to_tell": 1}}, "PBEsol against r²SCAN": {"on_each_member's_sign": {"agree": 4, "disagree": 0}, "on_each_pair's_order": {"agree": 5, "disagree": 0, "too_close_to_tell": 1}, "mean_difference": -0.0025, "mean_absolute_difference_as_percent_of_the_mean_size": 7.3, "mean_absolute_difference_in_changes_between_members_as_percent_of_their_mean_size": 28.3}, "RPBE against r²SCAN": {"on_each_member's_sign": {"agree": 4, "disagree": 0}, "on_each_pair's_order": {"agree": 5, "disagree": 0, "too_close_to_tell": 1}, "mean_difference": -0.0575, "mean_absolute_difference_as_percent_of_the_mean_size": 10.3, "mean_absolute_difference_in_changes_between_members_as_percent_of_their_mean_size": 30.6}}}, {"quantity": "segregation energy of the lowest state, in eV (negative where it's bound)", "methods_and_checks": ["r²SCAN forms and saddles in the DFT code, from a learned potential's search, with the other methods as single points on those structures, scaled to their own lattices. They're at 0 K, with one defect in a small periodic cell. Each migration barrier counts from the lowest state in its own cell, so a boundary that binds the mover can have a higher one than the crystal and still carry more. A migration barrier leaves out the cost of forming the defect. Antisites weren't sought beside a guest, while one of the host's own defects stands for any small group that was found with that atom less or more. Too few measurements could be compared to pass or fail our migration barriers in conducting compounds. The mean error of r²SCAN was 1.56 eV for 3 loosely measured activation energies of guests in films of TiN (205% of their size, with all of ours too high). Such measurements disagree widely, and a film may have open gaps between its grains. "], "members": [{"member": "Σ3 (112)[1-10] symmetric tilt boundary", "r²SCAN": -0.46, "PBEsol": -0.44, "RPBE": -0.43}, {"member": "Σ9 (221)[1-10] symmetric tilt boundary", "r²SCAN": -0.7, "PBEsol": -0.68, "RPBE": -0.63}, {"member": "Σ11 (113)[1-10] symmetric tilt boundary", "r²SCAN": -0.51, "PBEsol": -0.45, "RPBE": -0.49}, {"member": "Σ5 (310)[001] symmetric tilt boundary", "r²SCAN": -0.84, "PBEsol": -0.76, "RPBE": -0.7}], "agreement": {"margin": 0.05, "all methods": {"on_each_member's_sign": {"agree": 4, "disagree": 0}, "on_each_pair's_order": {"agree": 5, "disagree": 0, "too_close_to_tell": 1}}, "PBEsol against r²SCAN": {"on_each_member's_sign": {"agree": 4, "disagree": 0}, "on_each_pair's_order": {"agree": 5, "disagree": 0, "too_close_to_tell": 1}, "mean_difference": 0.045, "mean_absolute_difference_as_percent_of_the_mean_size": 7.2, "mean_absolute_difference_in_changes_between_members_as_percent_of_their_mean_size": 16.5}, "RPBE against r²SCAN": {"on_each_member's_sign": {"agree": 4, "disagree": 0}, "on_each_pair's_order": {"agree": 5, "disagree": 0, "too_close_to_tell": 1}, "mean_difference": 0.065, "mean_absolute_difference_as_percent_of_the_mean_size": 10.4, "mean_absolute_difference_in_changes_between_members_as_percent_of_their_mean_size": 30.1}}}, {"quantity": "migration barrier in the easiest direction less the perfect crystal's, in eV", "methods_and_checks": ["r²SCAN forms and saddles in the DFT code, from a learned potential's search, with the other methods as single points on those structures, scaled to their own lattices. They're at 0 K, with one defect in a small periodic cell. Each migration barrier counts from the lowest state in its own cell, so a boundary that binds the mover can have a higher one than the crystal and still carry more. A migration barrier leaves out the cost of forming the defect. Antisites weren't sought beside a guest, while one of the host's own defects stands for any small group that was found with that atom less or more. Too few measurements could be compared to pass or fail our migration barriers in conducting compounds. The mean error of r²SCAN was 1.56 eV for 3 loosely measured activation energies of guests in films of TiN (205% of their size, with all of ours too high). Such measurements disagree widely, and a film may have open gaps between its grains. "], "members": [{"member": "Σ3 (112)[1-10] symmetric tilt boundary", "r²SCAN": 0.13, "PBEsol": 0.1, "RPBE": 0.15}, {"member": "Σ9 (221)[1-10] symmetric tilt boundary", "r²SCAN": 0.45, "PBEsol": 0.37, "RPBE": 0.37}, {"member": "Σ11 (113)[1-10] symmetric tilt boundary", "r²SCAN": 0.52, "PBEsol": 0.44, "RPBE": 0.48}, {"member": "Σ5 (310)[001] symmetric tilt boundary", "r²SCAN": 0.68, "PBEsol": 0.48, "RPBE": 0.52}], "agreement": {"margin": 0.05, "all methods": {"on_each_member's_sign": {"agree": 4, "disagree": 0}, "on_each_pair's_order": {"agree": 5, "disagree": 0, "too_close_to_tell": 1}}, "PBEsol against r²SCAN": {"on_each_member's_sign": {"agree": 4, "disagree": 0}, "on_each_pair's_order": {"agree": 5, "disagree": 0, "too_close_to_tell": 1}, "mean_difference": -0.0975, "mean_absolute_difference_as_percent_of_the_mean_size": 21.9, "mean_absolute_difference_in_changes_between_members_as_percent_of_their_mean_size": 29.7}, "RPBE against r²SCAN": {"on_each_member's_sign": {"agree": 4, "disagree": 0}, "on_each_pair's_order": {"agree": 5, "disagree": 0, "too_close_to_tell": 1}, "mean_difference": -0.065, "mean_absolute_difference_as_percent_of_the_mean_size": 16.9, "mean_absolute_difference_in_changes_between_members_as_percent_of_their_mean_size": 33.7}}}, {"quantity": "activation energy of that mover's dilute flux in the easiest direction less the perfect crystal's, in eV (with the segregation energy counted)", "methods_and_checks": ["r²SCAN forms and saddles in the DFT code, from a learned potential's search, with the other methods as single points on those structures, scaled to their own lattices. They're at 0 K, with one defect in a small periodic cell. Each migration barrier counts from the lowest state in its own cell, so a boundary that binds the mover can have a higher one than the crystal and still carry more. A migration barrier leaves out the cost of forming the defect. Antisites weren't sought beside a guest, while one of the host's own defects stands for any small group that was found with that atom less or more. Too few measurements could be compared to pass or fail our migration barriers in conducting compounds. The mean error of r²SCAN was 1.56 eV for 3 loosely measured activation energies of guests in films of TiN (205% of their size, with all of ours too high). Such measurements disagree widely, and a film may have open gaps between its grains. "], "members": [{"member": "Σ3 (112)[1-10] symmetric tilt boundary", "r²SCAN": -0.33, "PBEsol": -0.34, "RPBE": -0.29}, {"member": "Σ9 (221)[1-10] symmetric tilt boundary", "r²SCAN": -0.25, "PBEsol": -0.31, "RPBE": -0.26}, {"member": "Σ11 (113)[1-10] symmetric tilt boundary", "r²SCAN": 0.02, "PBEsol": -0.02, "RPBE": 0.0}, {"member": "Σ5 (310)[001] symmetric tilt boundary", "r²SCAN": -0.15, "PBEsol": -0.28, "RPBE": -0.18}], "agreement": {"margin": 0.05, "all methods": {"on_each_member's_sign": {"agree": 3, "disagree": 0, "too_close_to_tell": 1}, "on_each_pair's_order": {"agree": 4, "disagree": 0, "too_close_to_tell": 2}}, "PBEsol against r²SCAN": {"on_each_member's_sign": {"agree": 3, "disagree": 0, "too_close_to_tell": 1}, "on_each_pair's_order": {"agree": 4, "disagree": 0, "too_close_to_tell": 2}, "mean_difference": -0.06, "mean_absolute_difference_as_percent_of_the_mean_size": 32.0, "mean_absolute_difference_in_changes_between_members_as_percent_of_their_mean_size": 33.0}, "RPBE against r²SCAN": {"on_each_member's_sign": {"agree": 3, "disagree": 0, "too_close_to_tell": 1}, "on_each_pair's_order": {"agree": 5, "disagree": 0, "too_close_to_tell": 1}, "mean_difference": -0.005, "mean_absolute_difference_as_percent_of_the_mean_size": 13.3, "mean_absolute_difference_in_changes_between_members_as_percent_of_their_mean_size": 19.1}}}]}